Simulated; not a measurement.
{"fragment": "Si", "formula": "Si", "covered_by": "Si*, about 23.4 a nm²", "face": "Rh(211)", "about": "Part of a network of reactions for the thermal atomic layer deposition of Rh on itself. The slab was cut from the crystal at rev-vdW-DF2's lattice (a = 3.811 Å), and is 8.4 Å thick, with its lowest 50% of atoms held. It has (111) terraces three atoms wide, between (100) steps. In rev-vdW-DF2's tests of this slab with Cl, CO and an adatom, a finer k-mesh than the energies' moved an energy of adsorption by up to 0.02 eV (1.3%), a wider cell (where the site was the same) by 0.006 eV (0.4%), and more held layers by 0.03 eV (1.7%), where the percentages are of those energies' mean size. The clean slab has no moment in rev-vdW-DF2, but r²SCAN+rVV10 has a magnetic state that is 2 meV an atom lower, which isn't used.", "method": "Plane-wave PAW DFT. rev-vdW-DF2 made the structures and vibrations, from starts that learned potentials proposed, and r²SCAN+rVV10, optB88-vdW and RPBE are single points on those structures. optB88-vdW is close kin to rev-vdW-DF2, so their agreement shows little. RPBE has no dispersion, so it binds large fragments too weakly, to the slab and to each other. A star marks what is adsorbed. Energies are electronic, with no zero-point energy unless they say so. PET-MAD ran with D3 dispersion.", "no_result": "In DFT no start left it on the surface with the layer and the slab whole, and with no bond to a spectator that would count here as another species. That doesn't show that it can't bind.", "run_times": ["a search for a fragment's layers with the learned potential PET-MAD (97 atoms): 4,339 s on 16 vCPUs (AMD EPYC).", "anneals by molecular dynamics, and relaxations with a learned potential, and not DFT (97 atoms): 115 s on one shared H100.", "relaxations with a learned potential, and not DFT, 2 runs (97 to 98 atoms): 2 to 10 s each on one shared H100.", "rev-vdW-DF2 relaxation of a slab, 7 runs (97 to 98 atoms): 125 to 540 s each on 16 vCPUs (AMD EPYC, Intel Xeon).", "rev-vdW-DF2 single point on a slab, with a search for lower electronic states, 3 runs (97 atoms): 32 to 852 s each on 16 vCPUs (AMD EPYC, Intel Xeon).", "a search for a fragment's poses with the learned potential PET-MAD (98 atoms): 228 s on 16 vCPUs (AMD EPYC).", "r²SCAN+rVV10 single point on a slab, with a search for lower electronic states (97 atoms): 192 s on 16 vCPUs (AMD EPYC).", "optB88-vdW single point on a slab, with a search for lower electronic states (97 atoms): 188 s on 16 vCPUs (Intel Xeon).", "RPBE single point on a slab, with a search for lower electronic states (97 atoms): 57 s on 16 vCPUs (AMD EPYC)."]}